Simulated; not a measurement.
{"formula": "K8SnP4", "space_group": "Fd-3m", "property": "Bader charges", "method": {"name": "r²SCAN+rVV10, with Bader's analysis of the density", "program": "our DFT code", "known_error": "In our tests on over 100 crystals, our DFT code's and VASP's mean charges of an element differed by 0.01 e in the median, and by about 0.3 e at most, in perchlorates, where our DFT code's match a calculation with all the electrons."}, "notes": ["A Bader charge is not an oxidation state: in a salt it's usually smaller, and in an alloy it also counts how the atoms share the space.", "Our own script averages the atoms' charges, and gives any maximum of the density on a bond between two like atoms of a non-metal or metalloid to those atoms.", "The values leave out spin–orbit coupling."], "caution": "The crystal's structure or ground state is in some doubt; see the notes after the results.", "structure": {"origin_choice": 2, "cell": {"a": 15.038}, "sites": [["K", "16c", 0, 0, 0], ["K", "48f", 0.3998, 0.125, 0.125], ["Sn", "8a", 0.125, 0.125, 0.125], ["P", "32e", 0.2252, 0.2252, 0.2252]], "relaxed_in": "r²SCAN+rVV10", "starting_structure": "a guess, made by putting other elements into another crystal's structure, and relaxing or resizing it with learned potentials"}, "values": {"mean_charges_e": {"K": 0.73, "Sn": 0.76, "P": -1.64}, "mean_basin_volumes_Å3": {"K": 23.7, "Sn": 21.3, "P": 46.1}}, "ground_state": {"method": "r²SCAN+rVV10", "program": "our DFT code", "energy_above_hull_meV_per_atom": 0, "magnetic_order": "none"}, "notes_on_the_results": {"notes": ["The basins leave out 7% of the cell, where the density is under 0.001 electrons per bohr³.", "The remaining notes are on the crystal's structure and ground state.", "In r²SCAN+rVV10, a gap as narrow as this crystal's is often half the real one, or less."]}, "run_times": {"this_property": ["Our DFT code, r²SCAN+rVV10 single point with Bader charges (26 atoms, 4×4×4 k-mesh): 21 s on 16 vCPUs (Intel Xeon)."]}}